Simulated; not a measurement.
{"material": "R-3m PdCoO₂(0001) on P6₃/mmc BN(0001)", "family": "metals on semiconductors and insulators", "design": {"substrate": "BN", "film": "PdCoO2", "fit": 1}, "method": "One abrupt interface between two stoichiometric slabs in vacuum, at 0 K, with the film strained to the substrate. Indices are on the axes of each space group's standard setting. Each crystal was relaxed beforehand in r²SCAN+rVV10 in VASP. The learned potential PET-MAD ranked its faces and endings, and with D3 chose the arrangement, and but for magnetic metals and some other magnets set the film's thinning and inner displacements and each slab's far face, which DFT holds as they are. r²SCAN+rVV10 in our DFT code (PAW, 480 eV, dipole correction) relaxed up to 6 Å on each side of the interface, and the same atoms of each slab alone, for up to three pairs of endings. The values are those of the pair with the highest work of separation less the cost of its two cuts, which is the potential's less what the bare slabs gain in DFT. Band edges are those of the unstrained bulk crystals in HSE06, plus any spin–orbit shift from r²SCAN in VASP, lined up by the atoms' potentials in each slab's middle, and followed to the interface along any field there.", "check_against_measurements": {"summary": "The barriers were compared with published measurements on 249 pairs, whatever face was measured and with a pair's two barriers related by its measured gap, and were 0.45 eV off for electrons and 0.53 for holes (root mean square), with the largest misses on wide gaps. Their differences between two substrates under one metal beat predicting none, though for electrons only narrowly without the gaps of over 5 eV, but those between two metals on one substrate didn't: they were 0.44 eV off against 0.38, though 70% of those measured at 0.2 eV or more had the right sign. The works were compared with those of 62 pairs, mostly from liquid drops on ceramics or glass and then raised by 28% (the median by which the solid metals' calculated surface energies exceed their liquids' measured surface tensions), and were 0.76 J/m² too high on average, most of all on nitrides, SiC and diamond, and their differences were worse than predicting none (1.04 against 0.54 J/m²). The dipole is unchecked. Where two metals' barriers were calculated to differ by 0.65 eV or more, the measured difference was typically a third of that, so a ranking of metals is the calculation's, and may not hold in real contacts. The 25 electron barriers that were calculated at 0.6 eV or less, with 1.5 eV or more for holes, were 0.5 eV too low on average. About a fifth of the library was added after this comparison: most of its magnets, ordered alloys and semimetals, every crystal of over 24 atoms, and those with Pr, Nd or a noble gas. Eleven electron barriers with those metals, seven of them Cr's, were then 0.77 eV off, or 0.43 without Cr on BN, which was 2.2 eV too low. Three more were stopped unfinished.", "properties": {"electron barrier": {"bar": "missed, with an error in a change of substrate of 0.63 eV, against a bar of 0.40 and 1.31 for predicting no change", "least_change_taken_as_resolved": "0.65 eV"}, "hole barrier": {"bar": "missed, with an error in a change of substrate of 0.80 eV, against a bar of 0.40 and 1.71 for predicting no change", "least_change_taken_as_resolved": "0.8 eV"}}, "failed": {"a barrier's change between two metals on one substrate": "an error of 0.44 eV, against a bar of 0.40 and 0.38 for predicting no change", "work of separation": "an error in a change of 1.04 J/m², against a bar of 0.45 and 0.54 for predicting no change"}}, "known_limit": "Against measurements of liquid metals on crystals with a gap, this method's works of separation did worse than predicting no change. They are those of ideal, clean faces, and can be many times the measured ones, above all on diamond, SiC and nitrides.", "warnings": ["Nothing tests how far the two crystals would react in time, or whether this interface could be grown. Other faces, endings or oxygen contents can give very different values."], "substrate": {"formula": "BN", "space_group": "P6_3/mmc", "lattice_lengths_A": [2.502, 2.502, 6.471], "face": "(0001)", "cells_in_the_ending": 1, "outer_planes_before_relaxing": "BN, BN at 3.2 Å", "on_the_relaxed_bare_face": "each element's outermost atom lies at a depth of 0.0 Å for B and 0.0 Å for N", "hse06_gap_eV": 5.52, "r2scan_rvv10_gap_without_spin_orbit_coupling_eV": 4.72, "spin_orbit_coupling_included": false, "bare_ionisation_energy_eV": 6.58, "bare_electron_affinity_eV": 1.07}, "film": {"formula": "PdCoO2", "space_group": "R-3m", "lattice_lengths_A": [2.817, 2.817, 17.74], "face": "(0001)", "cells_in_the_ending": 1, "outer_planes_before_relaxing": "Pd, O at 2.0 Å, Co at 3.0 Å", "on_the_relaxed_bare_face": "each element's outermost atom lies at a depth of 0.0 Å for Pd, 2.0 Å for O and 3.0 Å for Co", "note": "The lattice lengths are the unstrained crystal's, and the bare levels the strained film's.", "bare_work_function_eV": 4.47}, "fit": "7 cells of PdCoO₂(0001) on 9 of BN(0001), with [5-4-10] along [11-20], in 48.8 Å² and 164 atoms; the film is strained by +0.7% and +0.7% in the plane and −0.1% along its normal", "values": {"electron_barrier_eV": 2.13, "hole_barrier_eV": 3.39, "work_of_separation_J_per_m2": 1.22, "shortest_distance_across_A": 2.17, "interface_dipole_eV": 1.28}, "standard_errors": {}, "definitions": {"electron_barrier_eV": "The substrate's conduction edge less the Fermi level.", "hole_barrier_eV": "The Fermi level less the substrate's valence edge.", "work_of_separation_J_per_m2": "The energy to part the interface into two relaxed slabs, with the film still strained.", "shortest_distance_across_A": "The shortest distance between an atom of the substrate and one of the film.", "interface_dipole_eV": "How far joining raises the film's levels against the substrate's, from where a common vacuum level puts them."}, "search": ["the learned potential PET-MAD, with D3's dispersion, relaxed 32 placings of 2 pairs of endings, and has a work of separation of 1.20 J/m² for this one", "BN ends, before relaxing and in one cell of its face, in BN, BN at 3.2 Å", "PdCoO₂ ends, before relaxing and in one cell of its face, in Pd, O at 2.0 Å, Co at 3.0 Å"], "other_endings": ["in the same DFT with PdCoO₂ ending in O, Co at 1.0 Å, O at 1.9 Å, which ranks 0.74 J/m² behind: electron barrier 4.83 eV, hole barrier 0.69 eV, dipole +2.00 eV and work of separation 0.51 J/m², with a bare work function of 7.90 eV for PdCoO₂ and O–B nearest across (its joined cell's furthest atom, of B, moved 0.11 Å)"], "bonding": "shortest distance across 2.17 Å (Pd–N, the film's atom first); contacts within 1.17 times their covalent radii and 0.7 Å of both atoms' shortest: Pd–N 14.3 per nm² at 2.17–2.42 Å, Pd–B 18.4 per nm² at 2.33–2.56 Å", "structure": {"cell_A": [[7.507, 0.0, 0.0], [-3.753, 6.501, 0.0], [0.0, 0.0, 43.2]], "symbols": "B N B N B N B N B N B N B N B N B N B N B N B N B N B N B N B N B N B N B N B N B N B N B N B N B N B N B N B N B N B N B N B N B N B N B N B N B N B N B N B N B N B N B N B N B N B N B N B N B N B N B N B N B N B N O Co O Pd O Co O Pd O Co O Pd O Co O Pd O Co O Pd O Co O Pd O Co O Pd O Co O Pd O Co O Pd O Co O Pd O Co O Pd O Co O Pd O Co O Pd O Co O Pd", "substrate_atoms": 108, "positions_from_the_learned_potential_A": [[0.02, 1.44, 7.33], [1.27, 0.72, 7.33], [1.24, 0.71, 10.66], [-0.01, 1.44, 10.66], [0.0, 1.44, 14.03], [1.25, 0.72, 14.03], [1.25, 0.72, 17.26], [0.0, 1.44, 17.26], [-0.01, 1.46, 20.61], [1.24, 0.74, 20.61], [1.22, 0.77, 23.9], [-0.03, 1.49, 23.93], [-1.23, 3.61, 7.33], [0.02, 2.89, 7.33], [-0.01, 2.88, 10.66], [-1.26, 3.6, 10.66], [-1.25, 3.61, 14.03], [0.0, 2.89, 14.03], [0.0, 2.89, 17.26], [-1.25, 3.61, 17.26], [-1.26, 3.63, 20.62], [-0.01, 2.91, 20.62], [-0.03, 2.93, 24.05], [-1.3, 3.65, 24.03], [-2.49, 5.78, 7.33], [-1.23, 5.06, 7.33], [-1.26, 5.05, 10.66], [-2.51, 5.77, 10.66], [-2.5, 5.78, 14.03], [-1.25, 5.06, 14.03], [-1.25, 5.06, 17.26], [-2.5, 5.78, 17.26], [-2.52, 5.8, 20.61], [-1.26, 5.07, 20.62], [-1.31, 5.1, 24.05], [-2.57, 5.81, 23.96], [2.52, 1.44, 7.33], [3.77, 0.72, 7.33], [3.74, 0.71, 10.66], [2.49, 1.44, 10.66], [2.5, 1.44, 14.03], [3.75, 0.72, 14.03], [3.75, 0.72, 17.26], [2.5, 1.44, 17.26], [2.49, 1.46, 20.61], [3.74, 0.74, 20.61], [3.69, 0.77, 23.9], [2.45, 1.48, 23.7], [1.27, 3.61, 7.33], [2.52, 2.89, 7.33], [2.49, 2.88, 10.66], [1.24, 3.6, 10.66], [1.25, 3.61, 14.03], [2.5, 2.89, 14.03], [2.5, 2.89, 17.26], [1.25, 3.61, 17.26], [1.24, 3.63, 20.61], [2.49, 2.91, 20.61], [2.45, 2.91, 23.9], [1.21, 3.67, 23.96], [0.02, 5.78, 7.33], [1.27, 5.06, 7.33], [1.24, 5.05, 10.66], [-0.01, 5.77, 10.66], [0.0, 5.78, 14.03], [1.25, 5.06, 14.03], [1.25, 5.06, 17.26], [0.0, 5.78, 17.26], [-0.01, 5.8, 20.61], [1.24, 5.07, 20.61], [1.21, 5.11, 23.95], [-0.07, 5.83, 23.93], [5.02, 1.44, 7.33], [6.27, 0.72, 7.33], [6.25, 0.71, 10.66], [4.99, 1.44, 10.66], [5.0, 1.44, 14.03], [6.26, 0.72, 14.03], [6.26, 0.72, 17.26], [5.0, 1.44, 17.26], [4.99, 1.46, 20.61], [6.24, 0.74, 20.61], [6.22, 0.74, 23.95], [4.97, 1.46, 23.96], [3.77, 3.61, 7.33], [5.02, 2.89, 7.33], [5.0, 2.88, 10.66], [3.74, 3.6, 10.66], [3.75, 3.61, 14.03], [5.0, 2.89, 14.03], [5.0, 2.89, 17.26], [3.75, 3.61, 17.26], [3.74, 3.63, 20.61], [4.99, 2.91, 20.62], [4.95, 2.91, 24.05], [3.7, 3.62, 23.93], [2.52, 5.78, 7.33], [3.77, 5.06, 7.33], [3.74, 5.05, 10.66], [2.49, 5.77, 10.66], [2.5, 5.78, 14.03], [3.75, 5.06, 14.03], [3.75, 5.06, 17.26], [2.5, 5.78, 17.26], [2.49, 5.8, 20.61], [3.74, 5.07, 20.61], [3.68, 5.09, 23.95], [2.45, 5.81, 23.74], [5.13, 2.42, 35.87], [5.66, 0.87, 35.01], [2.44, 5.82, 34.03], [2.45, 5.82, 32.07], [2.45, 5.82, 30.07], [5.12, 2.41, 29.12], [5.66, 0.86, 28.18], [5.53, 0.96, 26.15], [2.98, 4.28, 35.87], [3.52, 2.73, 35.01], [4.05, 1.18, 34.03], [4.05, 1.18, 32.07], [4.05, 1.18, 30.07], [2.98, 4.27, 29.12], [3.51, 2.72, 28.17], [3.54, 2.91, 26.14], [2.44, 1.49, 35.87], [-0.77, 6.44, 35.01], [-0.24, 4.89, 34.03], [-0.24, 4.89, 32.07], [-0.23, 4.89, 30.07], [2.45, 1.49, 29.11], [-0.77, 6.44, 28.17], [-0.61, 6.33, 26.13], [0.84, 6.13, 35.87], [1.37, 4.59, 35.01], [1.91, 3.04, 34.03], [1.91, 3.03, 32.07], [1.91, 3.03, 30.07], [0.84, 6.13, 29.12], [1.38, 4.58, 28.18], [1.36, 4.42, 26.15], [0.3, 3.35, 35.87], [0.84, 1.8, 35.01], [1.37, 0.25, 34.03], [1.37, 0.25, 32.07], [1.38, 0.25, 30.07], [0.31, 3.34, 29.12], [0.84, 1.79, 28.17], [0.66, 1.72, 26.13], [-0.24, 0.56, 35.87], [4.05, 5.51, 35.01], [4.59, 3.96, 34.03], [4.59, 3.96, 32.07], [4.59, 3.96, 30.07], [-0.23, 0.56, 29.12], [4.05, 5.52, 28.18], [4.2, 5.58, 26.16], [-1.84, 5.21, 35.87], [-1.31, 3.66, 35.01], [-0.77, 2.11, 34.03], [-0.77, 2.11, 32.07], [-0.77, 2.11, 30.07], [-1.84, 5.21, 29.12], [-1.31, 3.65, 28.19], [-1.3, 3.65, 26.2]], "relaxed_positions_A": [[0.02, 1.44, 7.33], [1.27, 0.72, 7.33], [1.24, 0.71, 10.66], [-0.01, 1.44, 10.66], [0.0, 1.44, 14.03], [1.25, 0.72, 14.03], [1.25, 0.72, 17.26], [0.0, 1.44, 17.26], [-0.02, 1.46, 20.59], [1.24, 0.74, 20.58], [1.22, 0.76, 23.81], [-0.02, 1.49, 23.89], [-1.23, 3.61, 7.33], [0.02, 2.89, 7.33], [-0.01, 2.88, 10.66], [-1.26, 3.6, 10.66], [-1.25, 3.61, 14.03], [0.0, 2.89, 14.03], [0.0, 2.89, 17.26], [-1.25, 3.61, 17.26], [-1.27, 3.63, 20.59], [-0.02, 2.91, 20.6], [-0.03, 2.93, 24.0], [-1.3, 3.65, 24.03], [-2.49, 5.78, 7.33], [-1.23, 5.06, 7.33], [-1.26, 5.05, 10.66], [-2.51, 5.77, 10.66], [-2.5, 5.78, 14.03], [-1.25, 5.06, 14.03], [-1.25, 5.06, 17.26], [-2.5, 5.78, 17.26], [-2.52, 5.8, 20.59], [-1.27, 5.07, 20.6], [-1.31, 5.11, 24.0], [-2.56, 5.81, 23.86], [2.52, 1.44, 7.33], [3.77, 0.72, 7.33], [3.74, 0.71, 10.66], [2.49, 1.44, 10.66], [2.5, 1.44, 14.03], [3.75, 0.72, 14.03], [3.75, 0.72, 17.26], [2.5, 1.44, 17.26], [2.49, 1.46, 20.59], [3.74, 0.74, 20.59], [3.7, 0.77, 23.82], [2.46, 1.48, 23.62], [1.27, 3.61, 7.33], [2.52, 2.89, 7.33], [2.49, 2.88, 10.66], [1.24, 3.6, 10.66], [1.25, 3.61, 14.03], [2.5, 2.89, 14.03], [2.5, 2.89, 17.26], [1.25, 3.61, 17.26], [1.24, 3.63, 20.59], [2.49, 2.91, 20.58], [2.45, 2.91, 23.82], [1.21, 3.66, 23.86], [0.02, 5.78, 7.33], [1.27, 5.06, 7.33], [1.24, 5.05, 10.66], [-0.01, 5.77, 10.66], [0.0, 5.78, 14.03], [1.25, 5.06, 14.03], [1.25, 5.06, 17.26], [0.0, 5.78, 17.26], [-0.01, 5.8, 20.59], [1.24, 5.07, 20.58], [1.22, 5.11, 23.9], [-0.06, 5.83, 23.88], [5.02, 1.44, 7.33], [6.27, 0.72, 7.33], [6.25, 0.71, 10.66], [4.99, 1.44, 10.66], [5.0, 1.44, 14.03], [6.26, 0.72, 14.03], [6.26, 0.72, 17.26], [5.0, 1.44, 17.26], [4.99, 1.46, 20.59], [6.24, 0.74, 20.58], [6.22, 0.74, 23.9], [4.97, 1.46, 23.87], [3.77, 3.61, 7.33], [5.02, 2.89, 7.33], [5.0, 2.88, 10.66], [3.74, 3.6, 10.66], [3.75, 3.61, 14.03], [5.0, 2.89, 14.03], [5.0, 2.89, 17.26], [3.75, 3.61, 17.26], [3.74, 3.63, 20.59], [4.99, 2.91, 20.6], [4.95, 2.91, 24.01], [3.7, 3.62, 23.89], [2.52, 5.78, 7.33], [3.77, 5.06, 7.33], [3.74, 5.05, 10.66], [2.49, 5.77, 10.66], [2.5, 5.78, 14.03], [3.75, 5.06, 14.03], [3.75, 5.06, 17.26], [2.5, 5.78, 17.26], [2.49, 5.8, 20.59], [3.74, 5.07, 20.58], [3.68, 5.09, 23.9], [2.46, 5.81, 23.68], [5.13, 2.42, 35.88], [5.66, 0.87, 35.02], [2.45, 5.82, 34.04], [2.45, 5.82, 32.08], [2.45, 5.82, 30.08], [5.12, 2.41, 29.13], [5.66, 0.86, 28.18], [5.57, 0.92, 26.14], [2.98, 4.28, 35.88], [3.52, 2.73, 35.02], [4.05, 1.18, 34.04], [4.06, 1.18, 32.08], [4.05, 1.18, 30.08], [2.99, 4.27, 29.13], [3.51, 2.72, 28.16], [3.53, 2.88, 26.12], [2.45, 1.49, 35.88], [-0.77, 6.44, 35.02], [-0.24, 4.89, 34.04], [-0.23, 4.89, 32.08], [-0.23, 4.89, 30.08], [2.45, 1.49, 29.12], [-0.77, 6.44, 28.17], [-0.64, 6.35, 26.12], [0.84, 6.14, 35.88], [1.37, 4.59, 35.02], [1.91, 3.04, 34.04], [1.91, 3.04, 32.08], [1.91, 3.03, 30.08], [0.84, 6.13, 29.13], [1.38, 4.59, 28.18], [1.38, 4.48, 26.14], [0.3, 3.35, 35.88], [0.84, 1.8, 35.02], [1.37, 0.25, 34.04], [1.37, 0.25, 32.08], [1.38, 0.25, 30.08], [0.31, 3.34, 29.13], [0.84, 1.79, 28.16], [0.7, 1.73, 26.12], [-0.24, 0.56, 35.88], [4.05, 5.52, 35.02], [4.59, 3.97, 34.04], [4.59, 3.96, 32.08], [4.59, 3.96, 30.08], [-0.24, 0.56, 29.13], [4.05, 5.51, 28.18], [4.15, 5.56, 26.14], [-1.84, 5.21, 35.88], [-1.31, 3.66, 35.02], [-0.77, 2.11, 34.04], [-0.77, 2.11, 32.08], [-0.77, 2.11, 30.08], [-1.84, 5.21, 29.13], [-1.31, 3.65, 28.18], [-1.3, 3.65, 26.2]], "largest_force_eV_per_A": 0.027}, "run_times": ["structure search with the learned potential PET-MAD and D3 (164 atoms): 555 s on 16 vCPUs (AMD EPYC).", "r²SCAN+rVV10 potentials and edges of a bulk crystal in our DFT code (4 atoms): 3 s on 16 vCPUs (AMD EPYC).", "HSE06 band edges of a bulk crystal in our DFT code (4 atoms): 4 s on 16 vCPUs (AMD EPYC).", "r²SCAN+rVV10 relaxation of a slab in our DFT code, 5 runs (56 to 164 atoms): 48 to 1,293 s each on 16 vCPUs (AMD EPYC, Intel Xeon).", "r²SCAN+rVV10 single point of a slab in our DFT code, 5 runs (56 to 164 atoms): 106 to 475 s each on 16 vCPUs (Intel Xeon)."]}